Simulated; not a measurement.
{"material": "I4/mmm ZrAl₃(001) on Pnma LaInO₃(001)", "family": "metals on semiconductors and insulators", "design": {"substrate": "LaInO3", "film": "ZrAl3", "fit": 1}, "method": "One abrupt interface between two stoichiometric slabs in vacuum, at 0 K, with the film strained to the substrate. Indices are on the axes of each space group's standard setting. Each crystal was relaxed beforehand in r²SCAN+rVV10 in VASP. The learned potential PET-MAD ranked its faces and endings, and with D3 chose the arrangement, and but for magnetic metals and some other magnets set the film's thinning and inner displacements and each slab's far face, which DFT holds as they are. r²SCAN+rVV10 in our DFT code (PAW, 480 eV, dipole correction) relaxed up to 6 Å on each side of the interface, and the same atoms of each slab alone, for up to three pairs of endings. The values are those of the pair with the highest work of separation less the cost of its two cuts, which is the potential's less what the bare slabs gain in DFT. Band edges are those of the unstrained bulk crystals in HSE06, plus any spin–orbit shift from r²SCAN in VASP, lined up by the atoms' potentials in each slab's middle, and followed to the interface along any field there.", "check_against_measurements": {"summary": "The barriers were compared with published measurements on 249 pairs, whatever face was measured and with a pair's two barriers related by its measured gap, and were 0.45 eV off for electrons and 0.53 for holes (root mean square), with the largest misses on wide gaps. Their differences between two substrates under one metal beat predicting none, though for electrons only narrowly without the gaps of over 5 eV, but those between two metals on one substrate didn't: they were 0.44 eV off against 0.38, though 70% of those measured at 0.2 eV or more had the right sign. The works were compared with those of 62 pairs, mostly from liquid drops on ceramics or glass and then raised by 28% (the median by which the solid metals' calculated surface energies exceed their liquids' measured surface tensions), and were 0.76 J/m² too high on average, most of all on nitrides, SiC and diamond, and their differences were worse than predicting none (1.04 against 0.54 J/m²). The dipole is unchecked. Where two metals' barriers were calculated to differ by 0.65 eV or more, the measured difference was typically a third of that, so a ranking of metals is the calculation's, and may not hold in real contacts. The 25 electron barriers that were calculated at 0.6 eV or less, with 1.5 eV or more for holes, were 0.5 eV too low on average. About a fifth of the library was added after this comparison: most of its magnets, ordered alloys and semimetals, every crystal of over 24 atoms, and those with Pr, Nd or a noble gas. Eleven electron barriers with those metals, seven of them Cr's, were then 0.77 eV off, or 0.43 without Cr on BN, which was 2.2 eV too low. Three more were stopped unfinished.", "properties": {"electron barrier": {"bar": "missed, with an error in a change of substrate of 0.63 eV, against a bar of 0.40 and 1.31 for predicting no change", "least_change_taken_as_resolved": "0.65 eV"}, "hole barrier": {"bar": "missed, with an error in a change of substrate of 0.80 eV, against a bar of 0.40 and 1.71 for predicting no change", "least_change_taken_as_resolved": "0.8 eV"}}, "failed": {"a barrier's change between two metals on one substrate": "an error of 0.44 eV, against a bar of 0.40 and 0.38 for predicting no change", "work of separation": "an error in a change of 1.04 J/m², against a bar of 0.45 and 0.54 for predicting no change"}}, "known_limit": "Against measurements of liquid metals on crystals with a gap, this method's works of separation did worse than predicting no change. They are those of ideal, clean faces, and can be many times the measured ones, above all on diamond, SiC and nitrides.", "warnings": ["Nothing tests how far the two crystals would react in time, or whether this interface could be grown. Other faces, endings or oxygen contents can give very different values."], "caution": "Some of these results are doubtful; see the notes after them.", "substrate": {"formula": "LaInO3", "space_group": "Pnma", "lattice_lengths_A": [5.941, 8.227, 5.723], "face": "(001)", "cells_in_the_ending": 1, "outer_planes_before_relaxing": "O₂, O at 0.5 Å, La₂In₂ at 1.1 Å, O at 1.8 Å", "on_the_relaxed_bare_face": "each element's outermost atom lies at a depth of 0.0 Å for O, 0.8 Å for La and 0.9 Å for In", "hse06_gap_eV": 4.35, "r2scan_rvv10_gap_without_spin_orbit_coupling_eV": 3.51, "spin_orbit_coupling_included": true, "bare_ionisation_energy_eV": 6.54, "bare_electron_affinity_eV": 2.19}, "film": {"formula": "ZrAl3", "space_group": "I4/mmm", "lattice_lengths_A": [3.994, 3.994, 17.179], "face": "(001)", "cells_in_the_ending": 1, "outer_planes_before_relaxing": "ZrAl, Al₂ at 2.2 Å", "on_the_relaxed_bare_face": "each element's outermost atom lies at a depth of 0.0 Å for Al and 0.2 Å for Zr", "note": "The lattice lengths are the unstrained crystal's, and the bare levels the strained film's.", "bare_work_function_eV": 4.25}, "fit": "6 cells of ZrAl₃(001) on 2 of LaInO₃(001), with [010] along [010], in 97.7 Å² and 236 atoms; the film is strained by +3.0% and −0.8% in the plane and −0.5% along its normal", "values": {"electron_barrier_eV": 0.67, "hole_barrier_eV": 3.68, "work_of_separation_J_per_m2": 2.51, "shortest_distance_across_A": 1.76, "interface_dipole_eV": 1.39}, "standard_errors": {"work_of_separation_J_per_m2": 0.1, "electron_barrier_eV": 0.06, "hole_barrier_eV": 0.06, "interface_dipole_eV": 0.05}, "definitions": {"electron_barrier_eV": "The substrate's conduction edge less the Fermi level.", "hole_barrier_eV": "The Fermi level less the substrate's valence edge.", "work_of_separation_J_per_m2": "The energy to part the interface into two relaxed slabs, with the film still strained.", "shortest_distance_across_A": "The shortest distance between an atom of the substrate and one of the film.", "interface_dipole_eV": "How far joining raises the film's levels against the substrate's, from where a common vacuum level puts them.", "standard_errors": "Rough allowances for tied endings, a field in a slab, charge in r²SCAN's bands or a semimetal's gap on the k-mesh. They aren't statistical, and leave out the method's own error."}, "search": ["the learned potential PET-MAD, with D3's dispersion, relaxed 32 placings of 2 pairs of endings, and has a work of separation of 2.38 J/m² for this one", "LaInO₃ ends, before relaxing and in one cell of its face, in O₂, O at 0.5 Å, La₂In₂ at 1.1 Å, O at 1.8 Å", "ZrAl₃ ends, before relaxing and in one cell of its face, in ZrAl, Al₂ at 2.2 Å"], "other_endings": ["in the same DFT with ZrAl₃ ending in Al₂, ZrAl at 2.2 Å, which ranks 0.20 J/m² behind: electron barrier 0.56 eV, hole barrier 3.79 eV, dipole +1.50 eV and work of separation 2.32 J/m², with a bare work function of 4.24 eV for ZrAl₃ and Al–O nearest across (its joined cell's furthest atom, of O, moved 0.93 Å; less sure, for a field in a slab)", "another pair of endings ties with the first, in this ranking or in the potential's alone, so its values could have come first"], "bonding": "shortest distance across 1.76 Å (Al–O, the film's atom first); contacts within 1.17 times their covalent radii and 0.7 Å of both atoms' shortest: Al–O 4.1 per nm² at 1.76–1.84 Å, Zr–O 10.2 per nm² at 2.03–2.37 Å, Zr–In 4.1 per nm² at 2.97–3.07 Å, Al–La 1.0 per nm² at 3.55 Å", "structure": {"cell_A": [[0.0, 8.227, 0.0], [-11.881, 0.0, 0.0], [0.0, 0.0, 50.4]], "symbols": "O O O La In In La O O O O O O La In In La O O O O O O La In In La O O O O O O La In In La O O O O O O La In In La O O O O O O La In In La O O O O O O La In In La O O O O O O La In In La O O O O O O La In In La O O O O O O La In In La O O O O O O La In In La O O O O O O La In In La O O O O O O La In In La O O O O O O La In In La O O O Al Al Al Zr Al Al Zr Al Al Al Al Zr Al Al Zr Al Al Al Al Zr Al Al Zr Al Al Al Al Zr Al Al Zr Al Al Al Al Zr Al Al Zr Al Al Al Al Zr Al Al Zr Al Al Al Al Zr Al Al Zr Al Al Al Al Zr Al Al Zr Al Al Al Al Zr Al Al Zr Al Al Al Al Zr Al Al Zr Al Al Al Al Zr Al Al Zr Al Al Al Al Zr Al Al Zr Al", "substrate_atoms": 140, "positions_from_the_learned_potential_A": [[-3.94, 3.94, 7.27], [-3.94, 0.19, 7.28], [-5.72, 6.17, 7.73], [-2.86, 2.07, 8.06], [-5.83, 8.22, 8.18], [-5.83, 4.13, 8.18], [-3.3, 6.18, 8.03], [-0.37, 2.06, 8.45], [-1.77, 4.57, 9.19], [-1.76, 7.76, 9.2], [-4.84, 4.47, 10.04], [-4.83, 7.86, 10.04], [-3.26, 2.06, 10.33], [-0.33, 6.17, 10.85], [-2.95, 8.22, 10.97], [-2.95, 4.12, 10.98], [-5.61, 2.06, 11.09], [-2.69, 6.17, 11.62], [-1.2, 3.59, 12.12], [-1.2, 0.53, 12.12], [-4.15, 3.62, 12.72], [-4.15, 0.5, 12.72], [-5.67, 6.17, 13.19], [-2.65, 2.06, 13.75], [-5.94, 0.0, 13.84], [-5.94, 4.11, 13.84], [-3.29, 6.17, 13.93], [-0.27, 2.06, 14.5], [-1.79, 4.61, 14.96], [-1.79, 7.73, 14.96], [-4.76, 4.61, 15.59], [-4.76, 7.73, 15.59], [-3.24, 2.06, 16.05], [-0.32, 6.17, 16.62], [-2.97, 0.0, 16.71], [-2.97, 4.11, 16.71], [-5.62, 2.06, 16.8], [-2.7, 6.17, 17.36], [-1.18, 3.62, 17.83], [-1.18, 0.5, 17.83], [-4.15, 3.62, 18.45], [-4.15, 0.5, 18.45], [-5.67, 6.17, 18.91], [-2.65, 2.06, 19.48], [-5.94, 0.0, 19.57], [-5.94, 4.11, 19.57], [-3.29, 6.17, 19.66], [-0.27, 2.06, 20.22], [-1.79, 4.61, 20.69], [-1.79, 7.73, 20.69], [-4.78, 4.61, 21.32], [-4.79, 7.74, 21.32], [-3.27, 2.06, 21.81], [-0.33, 6.16, 22.28], [-2.99, 0.01, 22.41], [-3.0, 4.11, 22.41], [-5.67, 2.05, 22.57], [-2.73, 6.17, 23.04], [-1.28, 3.58, 23.65], [-1.28, 0.55, 23.65], [-4.16, 3.72, 24.19], [-4.17, 0.41, 24.18], [-5.88, 6.17, 24.69], [-2.75, 2.06, 25.08], [-6.07, 8.19, 25.65], [-6.07, 4.14, 25.66], [-3.52, 6.15, 25.24], [-1.89, 2.05, 27.29], [-2.8, 4.78, 27.16], [-2.8, 7.52, 27.16], [-9.88, 3.94, 7.27], [-9.88, 0.19, 7.28], [-11.66, 6.17, 7.73], [-8.8, 2.07, 8.06], [-11.77, 8.22, 8.18], [-11.77, 4.13, 8.18], [-9.24, 6.18, 8.03], [-6.31, 2.06, 8.45], [-7.71, 4.57, 9.19], [-7.71, 7.76, 9.2], [-10.78, 4.47, 10.04], [-10.77, 7.86, 10.04], [-9.2, 2.06, 10.33], [-6.27, 6.17, 10.85], [-8.89, 8.22, 10.97], [-8.89, 4.12, 10.98], [-11.55, 2.06, 11.09], [-8.63, 6.17, 11.62], [-7.14, 3.59, 12.12], [-7.14, 0.53, 12.12], [-10.09, 3.62, 12.72], [-10.09, 0.5, 12.72], [-11.61, 6.17, 13.19], [-8.59, 2.06, 13.75], [0.0, 0.0, 13.84], [0.0, 4.11, 13.84], [-9.23, 6.17, 13.93], [-6.21, 2.06, 14.5], [-7.73, 4.61, 14.96], [-7.73, 7.73, 14.96], [-10.7, 4.61, 15.59], [-10.7, 7.73, 15.59], [-9.18, 2.06, 16.05], [-6.26, 6.17, 16.62], [-8.91, 0.0, 16.71], [-8.91, 4.11, 16.71], [-11.56, 2.06, 16.8], [-8.64, 6.17, 17.36], [-7.12, 3.62, 17.83], [-7.12, 0.5, 17.83], [-10.09, 3.62, 18.45], [-10.09, 0.5, 18.45], [-11.61, 6.17, 18.91], [-8.59, 2.06, 19.48], [0.0, 0.0, 19.57], [0.0, 4.11, 19.57], [-9.23, 6.17, 19.66], [-6.21, 2.06, 20.22], [-7.73, 4.61, 20.69], [-7.73, 7.73, 20.69], [-10.71, 4.6, 21.3], [-10.71, 7.73, 21.29], [-9.15, 2.06, 21.8], [-6.26, 6.17, 22.36], [-8.92, 0.02, 22.39], [-8.91, 4.09, 22.39], [-11.62, 2.06, 22.53], [-8.66, 6.17, 22.92], [-7.17, 3.57, 23.7], [-7.17, 0.52, 23.69], [-10.24, 3.59, 24.05], [-10.25, 0.53, 24.04], [-11.57, 6.17, 24.53], [-8.7, 2.05, 25.1], [-11.88, 8.17, 25.4], [-0.0, 4.17, 25.4], [-9.23, 6.16, 25.15], [-8.11, 2.05, 27.4], [-8.4, 4.32, 26.2], [-8.41, 8.0, 26.2], [-0.85, 2.04, 43.13], [-2.82, 4.1, 43.11], [-4.81, 8.21, 41.03], [-2.82, 2.04, 40.93], [-2.83, 4.1, 38.91], [-0.85, 2.04, 38.92], [-2.82, 2.04, 36.91], [-0.84, 4.1, 36.79], [-2.82, 4.1, 34.67], [-0.84, 2.05, 34.65], [-2.81, 2.04, 32.58], [-0.82, 4.12, 32.43], [-4.89, 2.04, 30.49], [-2.78, 0.0, 30.46], [-4.73, 8.14, 28.39], [-3.02, 2.04, 28.7], [-8.77, 2.04, 43.13], [-10.75, 4.1, 43.11], [-0.85, 8.21, 41.03], [-10.75, 2.04, 40.93], [-10.75, 4.1, 38.91], [-8.77, 2.04, 38.92], [-10.74, 2.04, 36.91], [-8.76, 4.1, 36.79], [-10.74, 4.1, 34.67], [-8.76, 2.05, 34.65], [-10.73, 2.04, 32.57], [-8.77, 4.12, 32.41], [-0.8, 2.04, 30.47], [-10.76, 8.17, 30.33], [-0.97, 0.22, 28.17], [-10.71, 2.05, 28.55], [-4.81, 2.04, 43.13], [-6.78, 4.1, 43.11], [-8.77, 8.21, 41.03], [-6.79, 2.04, 40.93], [-6.79, 4.1, 38.91], [-4.81, 2.04, 38.92], [-6.78, 2.04, 36.91], [-4.8, 4.1, 36.79], [-6.78, 4.1, 34.67], [-4.8, 2.05, 34.65], [-6.8, 2.04, 32.61], [-4.81, 4.12, 32.41], [-8.77, 2.04, 30.45], [-6.81, 0.02, 30.37], [-8.69, 0.02, 28.17], [-6.55, 2.04, 28.29], [-0.85, 6.16, 43.13], [-2.82, 8.21, 43.11], [-4.81, 4.1, 41.03], [-2.82, 6.16, 40.93], [-2.83, 8.21, 38.91], [-0.85, 6.16, 38.92], [-2.82, 6.16, 36.91], [-0.84, 8.21, 36.79], [-2.82, 8.21, 34.67], [-0.84, 6.16, 34.65], [-2.81, 6.16, 32.62], [-0.82, 8.19, 32.43], [-4.74, 6.16, 30.41], [-2.78, 4.09, 30.46], [-4.73, 4.17, 28.39], [-2.74, 6.15, 28.4], [-8.77, 6.16, 43.13], [-10.75, 8.21, 43.11], [-0.85, 4.1, 41.03], [-10.75, 6.16, 40.93], [-10.75, 8.21, 38.91], [-8.77, 6.16, 38.92], [-10.74, 6.16, 36.91], [-8.76, 8.21, 36.79], [-10.74, 8.21, 34.67], [-8.76, 6.16, 34.65], [-10.73, 6.16, 32.56], [-8.77, 8.19, 32.42], [-0.83, 6.16, 30.29], [-10.76, 4.15, 30.33], [-0.96, 3.87, 28.18], [-10.84, 6.16, 28.31], [-4.81, 6.16, 43.13], [-6.78, 8.21, 43.11], [-8.77, 4.1, 41.03], [-6.79, 6.16, 40.93], [-6.79, 8.21, 38.91], [-4.81, 6.16, 38.92], [-6.78, 6.16, 36.91], [-4.8, 8.21, 36.79], [-6.78, 8.21, 34.67], [-4.8, 6.16, 34.65], [-6.79, 6.16, 32.56], [-4.81, 8.2, 32.41], [-8.79, 6.16, 30.33], [-6.8, 4.07, 30.37], [-8.69, 4.07, 28.18], [-6.69, 6.16, 28.47]], "relaxed_positions_A": [[-3.94, 3.94, 7.27], [-3.94, 0.19, 7.28], [-5.72, 6.17, 7.73], [-2.86, 2.07, 8.06], [-5.83, 8.22, 8.18], [-5.83, 4.13, 8.18], [-3.3, 6.18, 8.03], [-0.37, 2.06, 8.45], [-1.77, 4.57, 9.19], [-1.76, 7.76, 9.2], [-4.84, 4.47, 10.04], [-4.83, 7.86, 10.04], [-3.26, 2.06, 10.33], [-0.33, 6.17, 10.85], [-2.95, 8.22, 10.97], [-2.95, 4.12, 10.98], [-5.61, 2.06, 11.09], [-2.69, 6.17, 11.62], [-1.2, 3.59, 12.12], [-1.2, 0.53, 12.12], [-4.15, 3.62, 12.72], [-4.15, 0.5, 12.72], [-5.67, 6.17, 13.19], [-2.65, 2.06, 13.75], [-5.94, 0.0, 13.84], [-5.94, 4.11, 13.84], [-3.29, 6.17, 13.93], [-0.27, 2.06, 14.5], [-1.79, 4.61, 14.96], [-1.79, 7.73, 14.96], [-4.76, 4.61, 15.59], [-4.76, 7.73, 15.59], [-3.24, 2.06, 16.05], [-0.32, 6.17, 16.62], [-2.97, 0.0, 16.71], [-2.97, 4.11, 16.71], [-5.62, 2.06, 16.8], [-2.7, 6.17, 17.36], [-1.18, 3.62, 17.83], [-1.18, 0.5, 17.83], [-4.15, 3.62, 18.45], [-4.15, 0.5, 18.45], [-5.67, 6.17, 18.91], [-2.65, 2.06, 19.48], [-5.94, 0.0, 19.57], [-5.94, 4.11, 19.57], [-3.29, 6.17, 19.66], [-0.27, 2.06, 20.22], [-1.79, 4.61, 20.69], [-1.79, 7.73, 20.69], [-4.77, 4.61, 21.31], [-4.77, 7.73, 21.31], [-3.27, 2.06, 21.79], [-0.31, 6.17, 22.3], [-2.99, 0.01, 22.42], [-2.99, 4.1, 22.42], [-5.67, 2.05, 22.59], [-2.71, 6.17, 23.08], [-1.27, 3.57, 23.65], [-1.28, 0.54, 23.65], [-4.17, 3.69, 24.18], [-4.18, 0.43, 24.18], [-5.95, 6.17, 24.68], [-2.74, 2.06, 25.11], [-6.11, 8.15, 25.65], [-6.11, 4.18, 25.65], [-3.55, 6.16, 25.26], [-1.83, 2.05, 27.3], [-2.82, 4.81, 27.15], [-2.82, 7.51, 27.16], [-9.88, 3.94, 7.27], [-9.88, 0.19, 7.28], [-11.66, 6.17, 7.73], [-8.8, 2.07, 8.06], [-11.77, 8.22, 8.18], [-11.77, 4.13, 8.18], [-9.24, 6.18, 8.03], [-6.31, 2.06, 8.45], [-7.71, 4.57, 9.19], [-7.71, 7.76, 9.2], [-10.78, 4.47, 10.04], [-10.77, 7.86, 10.04], [-9.2, 2.06, 10.33], [-6.27, 6.17, 10.85], [-8.89, 8.22, 10.97], [-8.89, 4.12, 10.98], [-11.55, 2.06, 11.09], [-8.63, 6.17, 11.62], [-7.14, 3.59, 12.12], [-7.14, 0.53, 12.12], [-10.09, 3.62, 12.72], [-10.09, 0.5, 12.72], [-11.61, 6.17, 13.19], [-8.59, 2.06, 13.75], [0.0, 0.0, 13.84], [0.0, 4.11, 13.84], [-9.23, 6.17, 13.93], [-6.21, 2.06, 14.5], [-7.73, 4.61, 14.96], [-7.73, 7.73, 14.96], [-10.7, 4.61, 15.59], [-10.7, 7.73, 15.59], [-9.18, 2.06, 16.05], [-6.26, 6.17, 16.62], [-8.91, 0.0, 16.71], [-8.91, 4.11, 16.71], [-11.56, 2.06, 16.8], [-8.64, 6.17, 17.36], [-7.12, 3.62, 17.83], [-7.12, 0.5, 17.83], [-10.09, 3.62, 18.45], [-10.09, 0.5, 18.45], [-11.61, 6.17, 18.91], [-8.59, 2.06, 19.48], [0.0, 0.0, 19.57], [0.0, 4.11, 19.57], [-9.23, 6.17, 19.66], [-6.21, 2.06, 20.22], [-7.73, 4.61, 20.69], [-7.73, 7.73, 20.69], [-10.71, 4.6, 21.29], [-10.71, 7.73, 21.29], [-9.16, 2.06, 21.78], [-6.26, 6.17, 22.34], [-8.92, 0.03, 22.4], [-8.92, 4.08, 22.4], [-11.62, 2.06, 22.53], [-8.66, 6.17, 22.9], [-7.17, 3.58, 23.7], [-7.17, 0.53, 23.69], [-10.26, 3.58, 24.04], [-10.26, 0.53, 24.04], [-11.52, 6.17, 24.53], [-8.71, 2.05, 25.08], [-11.88, 8.14, 25.37], [0.0, 4.2, 25.37], [-9.16, 6.16, 25.16], [-8.06, 2.05, 27.38], [-8.4, 4.3, 26.19], [-8.4, 8.03, 26.19], [-0.86, 2.05, 43.16], [-2.83, 4.1, 43.14], [-4.82, 8.22, 41.07], [-2.83, 2.05, 40.97], [-2.84, 4.1, 38.94], [-0.85, 2.05, 38.95], [-2.83, 2.05, 36.94], [-0.85, 4.1, 36.82], [-2.83, 4.1, 34.7], [-0.85, 2.05, 34.69], [-2.81, 2.05, 32.6], [-0.83, 4.13, 32.47], [-4.88, 2.05, 30.49], [-2.78, -0.01, 30.47], [-4.72, 8.21, 28.39], [-2.93, 2.05, 28.71], [-8.78, 2.05, 43.16], [-10.75, 4.1, 43.14], [-0.86, 8.22, 41.07], [-10.75, 2.05, 40.97], [-10.76, 4.1, 38.94], [-8.77, 2.05, 38.95], [-10.75, 2.05, 36.94], [-8.77, 4.1, 36.82], [-10.75, 4.1, 34.7], [-8.77, 2.05, 34.69], [-10.74, 2.05, 32.59], [-8.78, 4.12, 32.44], [-0.81, 2.05, 30.46], [-10.76, 8.17, 30.36], [-0.96, 0.13, 28.17], [-10.73, 2.05, 28.58], [-4.82, 2.05, 43.16], [-6.79, 4.1, 43.14], [-8.78, 8.22, 41.07], [-6.79, 2.05, 40.97], [-6.8, 4.1, 38.94], [-4.81, 2.05, 38.95], [-6.79, 2.05, 36.94], [-4.81, 4.1, 36.82], [-6.79, 4.1, 34.7], [-4.81, 2.05, 34.69], [-6.81, 2.05, 32.62], [-4.82, 4.11, 32.43], [-8.76, 2.05, 30.46], [-6.81, -0.01, 30.38], [-8.73, 0.02, 28.18], [-6.57, 2.05, 28.33], [-0.86, 6.16, 43.16], [-2.83, 8.22, 43.14], [-4.82, 4.1, 41.07], [-2.83, 6.16, 40.97], [-2.84, 8.22, 38.94], [-0.85, 6.16, 38.95], [-2.83, 6.16, 36.94], [-0.85, 8.22, 36.82], [-2.83, 8.22, 34.7], [-0.85, 6.16, 34.69], [-2.82, 6.16, 32.6], [-0.83, 8.2, 32.46], [-4.77, 6.16, 30.39], [-2.78, 4.11, 30.47], [-4.72, 4.11, 28.39], [-2.78, 6.16, 28.41], [-8.78, 6.16, 43.16], [-10.75, 8.22, 43.14], [-0.86, 4.1, 41.07], [-10.75, 6.16, 40.97], [-10.76, 8.22, 38.94], [-8.77, 6.16, 38.95], [-10.75, 6.16, 36.94], [-8.77, 8.22, 36.82], [-10.75, 8.22, 34.7], [-8.77, 6.16, 34.69], [-10.74, 6.16, 32.58], [-8.78, 8.2, 32.44], [-0.86, 6.16, 30.32], [-10.76, 4.16, 30.36], [-0.96, 3.97, 28.17], [-10.81, 6.16, 28.3], [-4.82, 6.16, 43.16], [-6.79, 8.22, 43.14], [-8.78, 4.1, 41.07], [-6.79, 6.16, 40.97], [-6.8, 8.22, 38.94], [-4.81, 6.16, 38.95], [-6.79, 6.16, 36.94], [-4.81, 8.22, 36.82], [-6.79, 8.22, 34.7], [-4.81, 6.16, 34.69], [-6.8, 6.16, 32.56], [-4.82, 8.22, 32.43], [-8.78, 6.16, 30.36], [-6.81, 4.1, 30.38], [-8.73, 4.07, 28.19], [-6.7, 6.16, 28.46]], "largest_force_eV_per_A": 0.053}, "notes_on_the_results": {"warnings": ["The slab of LaInO₃ carries a field, by which its levels are put 0.23 eV lower at the interface than in its middle. The values are less sure for that.", "The joined cell has rearranged, moving an atom of O in LaInO₃ by 2.3 Å, and another search could end elsewhere.", "The crystals have begun to react or mix, and the values include that. These atoms have lost at least half of their shortest bonds to their own crystal, and are bonded to the other: 4 O of LaInO₃ (from In to Al)."]}, "run_times": ["structure search with the learned potential PET-MAD and D3 (236 atoms): 474 s on 16 vCPUs (AMD EPYC).", "r²SCAN+rVV10 potentials and edges of a bulk crystal in our DFT code (20 atoms): 13 s on 16 vCPUs (AMD EPYC).", "HSE06 band edges of a bulk crystal in our DFT code (20 atoms): 16 s on 60 vCPUs (AMD EPYC).", "r²SCAN+rVV10 relaxation of a slab in our DFT code, 5 runs (96 to 236 atoms): 42 to 653 s each on 16 vCPUs (AMD EPYC).", "r²SCAN+rVV10 single point of a slab in our DFT code, 2 runs (236 atoms): 229 to 312 s each on 60 vCPUs (Intel Xeon).", "r²SCAN+rVV10 single point of a slab in our DFT code, 3 runs (96 to 140 atoms): 28 to 225 s each on 16 vCPUs (AMD EPYC, Intel Xeon)."]}